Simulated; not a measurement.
{"formula": "Zr2NbAl", "space_group": "Cmcm", "property": "orbital make-up of the electronic states", "method": {"name": "r²SCAN, with Löwdin's projections of the states", "program": "our DFT code", "known_error": "In our tests on 61 crystals, our DFT code and VASP agreed within 0.05 eV on a centre and 1 point on a share nine times in ten, but another choice of orbitals often changes a share by 10 to 60% of itself, and typically moves a centre by 0.1 eV, or by 0.3 for an early metal's d and 0.7 for a metal's p."}, "notes": ["Our DFT code projects the states on free atoms' orbitals, made orthogonal by Löwdin's method, and our own script averages over energy, so counts and shares are approximate.", "A shell's centre is the mean energy of the middle 80% of its filled states, over all its element's atoms, and its marks are the means around their 10% and 90% points. Its count includes its share of the bonds, so a formally empty shell has one too.", "Energies are from the Fermi level, and states are counted down to −17 eV. A shell may have gaps between its marks, so its centre is a mean and needn't be a level. Weight in a distant band can pull a mark far out, and the centre too.", "Densities of states are of both spins, and are converged to about 5%, except beside narrow peaks and in dips. Those at the Fermi level are averaged over about 0.1 eV, so beside a steep edge they take in its tail.", "The rest of the states lies in shells that aren't named, such as most elements' outer s, or in no orbital, as between the atoms. Most metals' empty p shells aren't projected on, so their neighbours' counts and shares take in part of that weight."], "values": {"filled_shells": {"Zr 4d": {"electrons_per_atom": 3.1, "centre_eV": -1.5, "lower_mark_eV": -3.6, "upper_mark_eV": -0.3}, "Nb 4d": {"electrons_per_atom": 4.4, "centre_eV": -1.24, "lower_mark_eV": -3.0, "upper_mark_eV": -0.3}, "Al 3p": {"electrons_per_atom": 2.3, "centre_eV": -2.12, "lower_mark_eV": -3.8, "upper_mark_eV": -0.5}}, "states_at_the_fermi_level_per_eV_per_atom": 0.74, "mean_states_per_eV_per_atom_in_ranges_from_the_fermi_level": {"−1.5 to 0 eV": 1.18, "−0.3 to 0 eV": 1.07, "0 to 0.3 eV": 0.78, "0 to 1.5 eV": 0.59}, "shares_at_the_fermi_level_percent": {"Zr 4d": 46, "Nb 4d": 34, "Al 3p": 13, "the rest": 7}, "states_at_the_fermi_level_per_eV_per_atom_of_its_element": {"Zr 4d": 0.69, "Nb 4d": 1.0, "Al 3p": 0.38}}, "structure": {"cell": {"a": 6.419, "b": 9.991, "c": 4.941}, "sites": [["Zr", "8g", 0.2385, 0.1032, 0.25], ["Nb", "4c", 0, 0.3607, 0.25], ["Al", "4c", 0, 0.8379, 0.25]], "relaxed_in": "r²SCAN", "starting_structure": "a guess, made by putting other elements into another crystal's structure, and relaxing or resizing it with learned potentials"}, "ground_state": {"method": "r²SCAN", "program": "our DFT code", "energy_above_hull_meV_per_atom": 50, "magnetic_order": "none"}, "notes_on_the_results": {"notes": ["Within 1.5 eV of the Fermi level the density of states, per eV and atom and averaged over about 0.1 eV, is highest (1.63) at −0.40 eV. It stays above half of that from −1.08 to −0.03 eV. Within 1.5 eV of the Fermi level it is lowest (0.30) at +0.75 eV."]}, "run_times": {"this_property": ["Our DFT code, r²SCAN single point with density of states (8 atoms, 7×7×7 k-mesh, 1,872-point k-mesh for the density of states): 15 s on 16 vCPUs (AMD EPYC)."]}}